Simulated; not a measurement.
{"series": "Slip in corundum-type Al2O3", "what_changes": "the fault or slip", "about": "These values are gathered from the members' own records, and the series may have further members that aren't given here. A pair of members is compared in the methods that have both. The methods disagree on it if two put it in opposite orders, each by more than any stated margin, and it's otherwise too close to tell if one is within that margin. Signs are counted likewise. A percentage is null where the mean size is within the margin. Agreement between methods doesn't show that they're right.", "quantities": [{"quantity": "the highest energy on the straight path, in mJ/m²", "methods_and_checks": ["r²SCAN relaxed a member in the DFT code, with plane waves and PAW, and any other functional is a single point on that structure, scaled to its own volume but for HSE06 and TASK. The energy of slip hasn't been checked against measurements."], "members": [{"member": "slip by 1/3[0 1 -1 -1] on (0 1 -1 2)", "r2SCAN": 4483.0, "HSE06": 4385.0, "PBEsol": 4261.0, "LDA": 4584.0}, {"member": "slip by 1/3[1 1 -2 0] on (0 0 0 1)", "note": "The free path has a cusp or a jump between two of its points, so its true top may lie between them.", "r2SCAN": 4031.0, "HSE06": 3853.0, "PBEsol": 3891.0, "LDA": 4336.0}, {"member": "slip by 1/3[2 -1 -1 0] on (0 1 -1 2)", "note": "A relaxation ended before it had converged. On the straight path the crystal came apart at 0.31, 0.38, 0.44 and 0.50 of the vector, so the energy there is that of two constrained faces, and no barrier to slip.", "r2SCAN": 4649.0, "HSE06": 4431.0, "PBEsol": 4388.0, "LDA": 4798.0}, {"member": "slip by 1/3[2 0 -2 -1] on (0 1 -1 2)", "r2SCAN": 4491.0, "HSE06": 4396.0, "PBEsol": 4259.0, "LDA": 4568.0}], "agreement": {"margin": 5.0, "all methods": {"on_each_member's_sign": {"agree": 4, "disagree": 0}, "on_each_pair's_order": {"agree": 5, "disagree": 1}}, "HSE06 against r2SCAN": {"on_each_member's_sign": {"agree": 4, "disagree": 0}, "on_each_pair's_order": {"agree": 6, "disagree": 0}, "mean_difference": -147.0, "mean_absolute_difference_as_percent_of_the_mean_size": 3.3, "mean_absolute_difference_in_changes_between_members_as_percent_of_their_mean_size": 24.1}, "PBEsol against r2SCAN": {"on_each_member's_sign": {"agree": 4, "disagree": 0}, "on_each_pair's_order": {"agree": 5, "disagree": 0, "too_close_to_tell": 1}, "mean_difference": -214.0, "mean_absolute_difference_as_percent_of_the_mean_size": 4.8, "mean_absolute_difference_in_changes_between_members_as_percent_of_their_mean_size": 20.0}, "LDA against r2SCAN": {"on_each_member's_sign": {"agree": 4, "disagree": 0}, "on_each_pair's_order": {"agree": 5, "disagree": 1}, "mean_difference": 158.0, "mean_absolute_difference_as_percent_of_the_mean_size": 3.6, "mean_absolute_difference_in_changes_between_members_as_percent_of_their_mean_size": 39.3}}}]}